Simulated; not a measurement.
{"material": "I4₁/a SrZnF₄(001) on F-43m AlAs(110)", "family": "junctions of semiconductors and insulators", "design": {"substrate": "AlAs", "film": "SrZnF4", "fit": 1}, "method": "One abrupt interface between two stoichiometric slabs in vacuum, at 0 K, with the film strained to the substrate. Indices are on the axes of each space group's standard setting. Each crystal was relaxed beforehand in r²SCAN+rVV10 in VASP. The learned potential PET-MAD ranked its faces and endings, and with D3 chose the arrangement, and but for magnetic metals and some other magnets set the film's thinning and inner displacements and each slab's far face, which DFT holds as they are. r²SCAN+rVV10 in our DFT code (PAW, 480 eV, dipole correction) relaxed up to 6 Å on each side of the interface, and the same atoms of each slab alone, for up to three pairs of endings. The values are those of the pair with the highest work of separation less the cost of its two cuts, which is the potential's less what the bare slabs gain in DFT. Band edges are those of the unstrained bulk crystals in HSE06, plus any spin–orbit shift from r²SCAN in VASP, lined up by the atoms' potentials in each slab's middle, and followed to the interface along any field there.", "check_against_measurements": {"summary": "The valence offsets were compared with published measurements on 103 pairs, whatever face was measured, and the conduction offsets on 40, many of them derived from measured gaps. They were 0.91 and 0.93 eV off (root mean square). Half of the valence offsets were within 0.38 eV, but 19 missed by over 1 eV, and the worst by 3.9 eV. Sorted afterwards, those with a face that is said to be made neutral by a partly filled plane, or with a warning of a field, did no better than predicting no change, and those with a gap of over 6 eV were about 1.2 eV off. The work and the dipole are unchecked. About a fifth of the library was added after this comparison: most of its magnets, ordered alloys and semimetals, every crystal of over 24 atoms, and those with Pr, Nd or a noble gas.", "properties": {"valence offset": {"bar": "missed, with a mean error in a change of 0.92 eV, against a bar of 0.35 and 1.76 for predicting no change", "least_change_taken_as_resolved": "0.95 eV"}, "conduction offset": {"bar": "missed, with a mean error in a change of 0.70 eV, against a bar of 0.35 and 1.42 for predicting no change", "least_change_taken_as_resolved": "0.95 eV"}}}, "known_limit": "Our DFT code often warns that a k-mesh, which is shifted off Γ, lacks the crystal's symmetry. For 107 bulk crystals with that warning, the HSE06 gaps were within 0.1 eV of VASP's. Its effect on the slabs is untested.", "warnings": ["Nothing tests how far the two crystals would react in time, or whether this interface could be grown. Other faces, endings or oxygen contents can give very different values."], "caution": "Some of these results are doubtful; see the notes after them.", "substrate": {"formula": "AlAs", "space_group": "F-43m", "lattice_lengths_A": [5.667, 5.667, 5.667], "face": "(110)", "cells_in_the_ending": 1, "outer_planes_before_relaxing": "AlAs, AlAs at 2.0 Å", "on_the_relaxed_bare_face": "each element's outermost atom lies at a depth of 0.0 Å for As and 0.7 Å for Al", "hse06_gap_eV": 1.98, "r2scan_rvv10_gap_without_spin_orbit_coupling_eV": 1.76, "spin_orbit_coupling_included": true, "bare_ionisation_energy_eV": 5.76, "bare_electron_affinity_eV": 3.78}, "film": {"formula": "SrZnF4", "space_group": "I4_1/a", "lattice_lengths_A": [5.427, 5.427, 11.55], "face": "(001)", "cells_in_the_ending": 1, "outer_planes_before_relaxing": "F₂, SrZn at 1.0 Å, F₂ at 2.0 Å, F₂ at 2.9 Å", "on_the_relaxed_bare_face": "each element's outermost atom lies at a depth of 0.0 Å for F, 0.8 Å for Zn and 0.9 Å for Sr", "note": "The lattice lengths are the unstrained crystal's, and the bare levels the strained film's.", "hse06_gap_eV": 7.66, "r2scan_rvv10_gap_without_spin_orbit_coupling_eV": 5.89, "spin_orbit_coupling_included": true, "bare_ionisation_energy_eV": 9.78, "bare_electron_affinity_eV": 2.12}, "fit": "3 cells of SrZnF₄(001) on 4 of AlAs(110), with [110] along [1-10], in 90.8 Å² and 198 atoms; the film is strained by +4.4% and −1.5% in the plane and −1.3% along its normal", "values": {"valence_offset_eV": -5.3, "conduction_offset_eV": 0.38, "work_of_separation_J_per_m2": 1.25, "shortest_distance_across_A": 1.75, "interface_dipole_eV": -1.28, "alignment": "straddling (type I), with the lower conduction edge in AlAs and the higher valence edge in AlAs"}, "standard_errors": {}, "definitions": {"valence_offset_eV": "The film's valence edge less the substrate's.", "conduction_offset_eV": "The film's conduction edge less the substrate's.", "work_of_separation_J_per_m2": "The energy to part the interface into two relaxed slabs, with the film still strained.", "shortest_distance_across_A": "The shortest distance between an atom of the substrate and one of the film.", "interface_dipole_eV": "How far joining raises the film's levels against the substrate's, from where a common vacuum level puts them."}, "search": ["the learned potential PET-MAD, with D3's dispersion, relaxed 32 placings, and has a work of separation of 1.29 J/m² for this one", "AlAs ends, before relaxing and in one cell of its face, in AlAs, AlAs at 2.0 Å", "SrZnF₄ ends, before relaxing and in one cell of its face, in F₂, SrZn at 1.0 Å, F₂ at 2.0 Å, F₂ at 2.9 Å"], "other_endings": [], "bonding": "shortest distance across 1.75 Å (F–Al, the film's atom first); contacts within 1.17 times their covalent radii and 0.7 Å of both atoms' shortest: F–Al 5.5 per nm² at 1.75–1.84 Å, Zn–As 3.3 per nm² at 2.37–2.64 Å, Sr–As 2.2 per nm² at 2.96–3.27 Å", "structure": {"cell_A": [[-8.015, 0.0, 0.0], [-4.007, -11.334, 0.0], [0.0, 0.0, 50.4]], "symbols": "Al As Al As Al As Al As Al As Al As Al As Al As Al As Al As Al As Al As Al As Al As Al As Al As Al As Al As Al As Al As Al As Al As Al As Al As Al As Al As Al As Al As Al As Al As Al As Al As Al As Al As Al As Al As F F Sr Zn F F F F Sr Zn F F F F Sr Zn F F F F Sr Zn F F F F Sr Zn F F F F Sr Zn F F F F Sr Zn F F F F Sr Zn F F F F Sr Zn F F F F Sr Zn F F F F Sr Zn F F F F Sr Zn F F F F Sr Zn F F F F Sr Zn F F F F Sr Zn F F F F Sr Zn F F F F Sr Zn F F F F Sr Zn F F F F Sr Zn F F F F Sr Zn F F F F Sr Zn F F", "substrate_atoms": 72, "positions_from_the_learned_potential_A": [[-8.02, -6.1, 7.42], [-6.01, -1.59, 6.74], [-6.01, -2.82, 8.86], [-8.02, -4.24, 8.98], [-8.01, -5.68, 10.98], [-6.01, -1.44, 10.94], [-6.01, -2.83, 12.96], [-8.01, -4.25, 12.96], [-8.01, -5.67, 14.97], [-6.01, -1.42, 14.97], [-6.01, -2.83, 16.97], [-8.01, -4.25, 16.97], [-8.01, -5.66, 18.97], [-6.03, -1.43, 18.95], [-5.98, -2.8, 20.99], [-8.01, -4.25, 20.98], [-8.06, -5.88, 22.78], [-5.87, -1.36, 22.88], [-4.01, -6.1, 7.42], [-2.01, -1.59, 6.74], [-2.0, -2.82, 8.86], [-4.01, -4.24, 8.98], [-4.01, -5.68, 10.98], [-2.0, -1.44, 10.94], [-2.0, -2.83, 12.96], [-4.01, -4.25, 12.96], [-4.01, -5.67, 14.97], [-2.0, -1.42, 14.97], [-2.0, -2.83, 16.97], [-4.01, -4.25, 16.97], [-3.99, -5.65, 18.96], [-2.0, -1.45, 18.99], [-2.0, -2.84, 21.04], [-4.0, -4.29, 21.0], [-4.09, -5.97, 22.77], [-1.98, -1.32, 22.92], [-4.01, -0.43, 7.42], [-6.01, -7.25, 6.74], [-6.01, -8.49, 8.86], [-8.02, -9.91, 8.98], [-4.01, -0.01, 10.98], [-6.01, -7.11, 10.94], [-6.01, -8.5, 12.96], [-8.01, -9.92, 12.96], [-8.01, -11.33, 14.97], [-6.01, -7.08, 14.97], [-6.01, -8.5, 16.97], [-8.01, -9.92, 16.97], [-4.01, -0.04, 18.93], [-5.99, -7.06, 18.98], [-5.96, -8.55, 20.93], [-8.01, -9.84, 20.81], [-7.96, -11.28, 22.73], [-6.11, -7.26, 23.12], [-8.02, -0.43, 7.42], [-10.02, -7.25, 6.74], [-10.02, -8.49, 8.86], [-4.01, -9.91, 8.98], [-8.01, -0.01, 10.98], [-10.02, -7.11, 10.94], [-10.02, -8.5, 12.96], [-4.01, -9.92, 12.96], [-4.01, -11.33, 14.97], [-10.02, -7.08, 14.97], [-10.02, -8.5, 16.97], [-4.01, -9.92, 16.97], [-4.02, -11.32, 19.02], [-10.02, -7.07, 18.97], [-10.09, -8.58, 20.91], [-4.02, -10.0, 21.05], [-7.9, -0.1, 23.3], [-10.03, -7.31, 23.02], [-5.81, -10.87, 43.66], [-2.05, -3.86, 43.66], [-1.92, -1.7, 42.71], [-5.93, -1.7, 42.69], [-4.21, -1.46, 41.79], [-7.65, -1.94, 41.79], [-1.63, -0.13, 40.82], [-2.22, -3.28, 40.82], [-7.93, -11.14, 39.86], [-3.93, -3.59, 39.98], [-4.33, -2.04, 38.91], [-7.54, -1.36, 38.91], [-1.54, -3.25, 38.0], [-2.31, -0.14, 37.99], [-5.93, -1.7, 37.03], [-1.92, -1.7, 36.92], [-8.25, -1.43, 36.02], [-3.61, -1.97, 36.02], [-1.61, -3.86, 35.16], [-6.24, -10.87, 35.16], [-11.94, -11.14, 34.15], [-7.93, -3.59, 34.26], [-8.32, -2.03, 33.19], [-3.55, -1.36, 33.19], [-5.55, -10.81, 32.3], [-2.31, -3.92, 32.3], [-1.92, -1.7, 31.33], [-5.93, -1.7, 31.22], [-4.24, -1.43, 30.32], [-7.62, -1.97, 30.32], [-1.65, -0.1, 29.41], [-2.17, -3.26, 29.38], [-7.93, -11.07, 28.46], [-3.95, -3.51, 28.75], [-4.54, -1.94, 27.81], [-7.36, -1.34, 27.67], [-9.09, -3.08, 26.36], [-2.58, -0.29, 26.4], [-5.84, -1.77, 25.83], [-2.08, -1.82, 25.24], [-7.99, -0.73, 25.01], [-3.62, -2.98, 25.57], [-5.81, -3.31, 43.66], [-6.05, -7.64, 43.66], [-5.93, -5.48, 42.71], [-9.94, -5.47, 42.69], [-8.21, -5.24, 41.79], [-3.65, -5.72, 41.79], [-5.64, -3.91, 40.82], [-6.22, -7.05, 40.82], [-7.93, -3.59, 39.86], [-7.93, -7.37, 39.98], [-8.33, -5.81, 38.91], [-3.53, -5.14, 38.91], [-5.55, -7.03, 38.0], [-6.32, -3.92, 37.99], [-9.93, -5.48, 37.03], [-5.93, -5.48, 36.92], [-4.24, -5.2, 36.02], [-7.62, -5.75, 36.02], [-5.61, -7.64, 35.16], [-6.24, -3.32, 35.16], [-3.92, -3.59, 34.15], [-3.92, -7.37, 34.26], [-4.31, -5.81, 33.19], [-7.55, -5.14, 33.19], [-5.55, -3.25, 32.3], [-6.32, -7.7, 32.3], [-5.93, -5.48, 31.33], [-9.94, -5.48, 31.22], [-8.25, -5.2, 30.32], [-3.61, -5.75, 30.32], [-5.68, -3.91, 29.46], [-6.25, -7.05, 29.37], [-7.89, -3.6, 28.44], [-7.96, -7.34, 28.54], [-8.43, -5.82, 27.41], [-3.62, -5.08, 27.65], [-5.57, -7.11, 26.45], [-6.33, -4.16, 26.26], [-2.18, -5.13, 25.79], [-6.1, -5.73, 25.23], [-4.2, -5.16, 24.35], [-8.08, -5.01, 24.33], [-9.82, -7.09, 43.66], [-6.05, -0.08, 43.66], [-9.94, -9.26, 42.71], [-5.93, -9.25, 42.69], [-4.21, -9.01, 41.79], [-7.65, -9.5, 41.79], [-9.64, -7.69, 40.82], [-10.23, -10.83, 40.82], [-3.93, -7.37, 39.86], [-11.94, -11.14, 39.98], [-4.33, -9.59, 38.91], [-7.54, -8.92, 38.91], [-9.56, -10.81, 38.0], [-10.32, -7.7, 37.99], [-5.93, -9.26, 37.03], [-9.94, -9.25, 36.92], [-8.25, -8.98, 36.02], [-3.61, -9.53, 36.02], [-5.61, -0.09, 35.16], [-10.25, -7.09, 35.16], [-7.93, -7.37, 34.15], [-7.93, -11.14, 34.26], [-8.32, -9.59, 33.19], [-3.55, -8.92, 33.19], [-9.56, -7.03, 32.3], [-6.32, -0.14, 32.3], [-9.93, -9.26, 31.33], [-5.93, -9.25, 31.22], [-4.24, -8.98, 30.32], [-7.62, -9.53, 30.32], [-9.66, -7.69, 29.35], [-10.21, -10.74, 29.36], [-3.96, -7.39, 28.41], [-11.94, -11.13, 28.64], [-4.45, -9.65, 27.49], [-7.57, -8.87, 27.39], [-9.7, -10.45, 25.95], [-10.62, -7.56, 26.3], [-5.97, -9.42, 25.61], [-10.11, -8.9, 24.93], [-7.8, -10.17, 24.07], [-3.93, -9.82, 24.14]], "relaxed_positions_A": [[-8.02, -6.1, 7.42], [-6.01, -1.59, 6.74], [-6.01, -2.82, 8.86], [-8.02, -4.24, 8.98], [-8.01, -5.68, 10.98], [-6.01, -1.44, 10.94], [-6.01, -2.83, 12.96], [-8.01, -4.25, 12.96], [-8.01, -5.67, 14.97], [-6.01, -1.42, 14.97], [-6.01, -2.83, 16.97], [-8.01, -4.25, 16.97], [-8.01, -5.66, 18.98], [-6.02, -1.44, 18.96], [-5.99, -2.81, 21.0], [-8.01, -4.25, 21.0], [-8.03, -5.87, 22.81], [-5.88, -1.38, 22.9], [-4.01, -6.1, 7.42], [-2.01, -1.59, 6.74], [-2.0, -2.82, 8.86], [-4.01, -4.24, 8.98], [-4.01, -5.68, 10.98], [-2.0, -1.44, 10.94], [-2.0, -2.83, 12.96], [-4.01, -4.25, 12.96], [-4.01, -5.67, 14.97], [-2.0, -1.42, 14.97], [-2.0, -2.83, 16.97], [-4.01, -4.25, 16.97], [-3.99, -5.65, 18.97], [-2.0, -1.45, 19.0], [-2.0, -2.83, 21.04], [-3.99, -4.29, 21.02], [-4.09, -5.96, 22.81], [-1.98, -1.3, 22.95], [-4.01, -0.43, 7.42], [-6.01, -7.25, 6.74], [-6.01, -8.49, 8.86], [-8.02, -9.91, 8.98], [-4.01, -0.01, 10.98], [-6.01, -7.11, 10.94], [-6.01, -8.5, 12.96], [-8.01, -9.92, 12.96], [-8.01, -11.33, 14.97], [-6.01, -7.08, 14.97], [-6.01, -8.5, 16.97], [-8.01, -9.92, 16.97], [-4.01, -0.04, 18.94], [-5.99, -7.06, 18.98], [-5.96, -8.55, 20.93], [-8.01, -9.85, 20.84], [-7.98, -11.27, 22.77], [-6.09, -7.28, 23.12], [-8.02, -0.43, 7.42], [-10.02, -7.25, 6.74], [-10.02, -8.49, 8.86], [-4.01, -9.91, 8.98], [-8.01, -0.01, 10.98], [-10.02, -7.11, 10.94], [-10.02, -8.5, 12.96], [-4.01, -9.92, 12.96], [-4.01, -11.33, 14.97], [-10.02, -7.08, 14.97], [-10.02, -8.5, 16.97], [-4.01, -9.92, 16.97], [-4.02, -11.32, 19.01], [-10.02, -7.07, 18.98], [-10.07, -8.56, 20.93], [-4.01, -10.0, 21.08], [-7.89, -0.08, 23.31], [-10.02, -7.3, 23.08], [-5.83, -10.85, 43.63], [-2.07, -3.84, 43.64], [-1.94, -1.68, 42.69], [-5.95, -1.68, 42.66], [-4.23, -1.44, 41.76], [-7.68, -1.92, 41.76], [-1.65, -0.11, 40.79], [-2.24, -3.26, 40.8], [-7.96, -11.12, 39.84], [-3.95, -3.57, 39.96], [-4.35, -2.02, 38.89], [-7.56, -1.34, 38.89], [-1.57, -3.23, 37.98], [-2.33, -0.12, 37.97], [-5.95, -1.68, 37.01], [-1.94, -1.68, 36.9], [-8.27, -1.41, 36.0], [-3.63, -1.95, 36.0], [-1.63, -3.84, 35.14], [-6.27, -10.85, 35.14], [-11.96, -11.12, 34.13], [-7.95, -3.57, 34.24], [-8.34, -2.01, 33.17], [-3.57, -1.34, 33.16], [-5.57, -10.79, 32.28], [-2.33, -3.9, 32.27], [-1.94, -1.68, 31.31], [-5.95, -1.68, 31.2], [-4.26, -1.41, 30.3], [-7.64, -1.95, 30.3], [-1.7, -0.05, 29.42], [-2.19, -3.24, 29.36], [-8.0, -11.03, 28.39], [-3.96, -3.5, 28.63], [-4.64, -1.9, 27.84], [-7.41, -1.34, 27.67], [-9.04, -3.1, 26.35], [-2.57, -0.27, 26.45], [-5.89, -1.8, 25.83], [-2.08, -1.81, 25.26], [-8.01, -0.69, 25.05], [-3.59, -2.98, 25.73], [-5.83, -3.29, 43.63], [-6.08, -7.62, 43.64], [-5.95, -5.46, 42.69], [-9.96, -5.45, 42.66], [-8.23, -5.22, 41.76], [-3.67, -5.7, 41.76], [-5.66, -3.89, 40.79], [-6.25, -7.03, 40.8], [-7.96, -3.57, 39.84], [-7.96, -7.35, 39.96], [-8.35, -5.79, 38.89], [-3.55, -5.12, 38.89], [-5.57, -7.01, 37.98], [-6.34, -3.9, 37.97], [-9.96, -5.46, 37.01], [-5.95, -5.46, 36.9], [-4.26, -5.18, 36.0], [-7.64, -5.73, 36.0], [-5.64, -7.62, 35.14], [-6.27, -3.3, 35.14], [-3.95, -3.57, 34.13], [-3.95, -7.35, 34.24], [-4.33, -5.79, 33.17], [-7.58, -5.12, 33.16], [-5.57, -3.23, 32.28], [-6.34, -7.68, 32.27], [-5.95, -5.46, 31.31], [-9.96, -5.46, 31.2], [-8.27, -5.18, 30.3], [-3.63, -5.73, 30.3], [-5.67, -3.9, 29.46], [-6.28, -7.05, 29.38], [-7.88, -3.6, 28.41], [-7.97, -7.33, 28.5], [-8.44, -5.81, 27.4], [-3.58, -5.1, 27.64], [-5.58, -7.1, 26.48], [-6.3, -4.17, 26.37], [-2.16, -5.13, 25.75], [-6.1, -5.71, 25.24], [-4.23, -5.13, 24.38], [-8.01, -5.03, 24.37], [-9.84, -7.07, 43.63], [-6.08, -0.06, 43.64], [-9.96, -9.24, 42.69], [-5.95, -9.23, 42.66], [-4.23, -8.99, 41.76], [-7.68, -9.48, 41.76], [-9.67, -7.67, 40.79], [-10.25, -10.81, 40.8], [-3.95, -7.35, 39.84], [-11.96, -11.12, 39.96], [-4.35, -9.57, 38.89], [-7.56, -8.9, 38.89], [-9.58, -10.79, 37.98], [-10.34, -7.68, 37.97], [-5.95, -9.24, 37.01], [-9.96, -9.23, 36.9], [-8.27, -8.96, 36.0], [-3.63, -9.51, 36.0], [-5.64, -0.07, 35.14], [-10.27, -7.07, 35.14], [-7.95, -7.34, 34.13], [-7.95, -11.12, 34.24], [-8.34, -9.57, 33.17], [-3.57, -8.9, 33.16], [-9.58, -7.01, 32.28], [-6.34, -0.12, 32.27], [-9.96, -9.24, 31.31], [-5.95, -9.23, 31.2], [-4.26, -8.96, 30.3], [-7.64, -9.51, 30.3], [-9.66, -7.67, 29.36], [-10.26, -10.74, 29.39], [-3.97, -7.38, 28.38], [-11.99, -11.12, 28.61], [-4.46, -9.63, 27.49], [-7.57, -8.85, 27.37], [-9.67, -10.45, 26.09], [-10.58, -7.56, 26.35], [-5.95, -9.43, 25.58], [-10.07, -8.93, 24.98], [-7.86, -10.16, 24.12], [-3.86, -9.8, 24.17]], "largest_force_eV_per_A": 0.042}, "notes_on_the_results": {"warnings": ["The joined cell has rearranged, moving an atom of F in SrZnF₄ by 1.5 Å, and another search could end elsewhere.", "The crystals have begun to react or mix, and the values include that. These atoms have lost at least half of their shortest bonds to their own crystal, and are bonded to the other: 1 F of SrZnF₄ (from Zn to Al)."]}, "run_times": ["structure search with the learned potential PET-MAD and D3 (198 atoms): 435 s on 16 vCPUs (AMD EPYC).", "r²SCAN+rVV10 potentials and edges of a bulk crystal in our DFT code, 2 runs (2 to 12 atoms): 4 to 11 s each on 16 vCPUs (AMD EPYC, Intel Xeon).", "HSE06 band edges of a bulk crystal in our DFT code, 2 runs (2 to 12 atoms): 6 to 19 s each on 16 vCPUs (AMD EPYC).", "r²SCAN+rVV10 relaxation of a slab in our DFT code, 3 runs (72 to 198 atoms): 81 to 1,195 s each on 16 vCPUs (Intel Xeon).", "r²SCAN+rVV10 single point of a slab in our DFT code, 3 runs (72 to 198 atoms): 48 to 297 s each on 16 vCPUs (AMD EPYC, Intel Xeon)."]}